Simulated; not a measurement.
{"formula": "Ba8In3", "space_group": "P-1", "property": "orbital make-up of the electronic states", "method": {"name": "r²SCAN, with Löwdin's projections of the states", "program": "our DFT code", "known_error": "In our tests on 61 crystals, our DFT code and VASP agreed within 0.05 eV on a centre and 1 point on a share nine times in ten, but another choice of orbitals often changes a share by 10 to 60% of itself, and typically moves a centre by 0.1 eV, or by 0.3 for an early metal's d and 0.7 for a metal's p."}, "notes": ["Our DFT code projects the states on free atoms' orbitals, made orthogonal by Löwdin's method, and our own script averages over energy, so counts and shares are approximate.", "A shell's centre is the mean energy of the middle 80% of its filled states, over all its element's atoms, and its marks are the means around their 10% and 90% points. Its count includes its share of the bonds, so a formally empty shell has one too.", "Energies are from the Fermi level, and states are counted down to −17 eV. A shell may have gaps between its marks, so its centre is a mean and needn't be a level. Weight in a distant band can pull a mark far out, and the centre too.", "Densities of states are of both spins, and are converged to about 5%, except beside narrow peaks and in dips. Those at the Fermi level are averaged over about 0.1 eV, so beside a steep edge they take in its tail.", "The rest of the states lies in shells that aren't named, such as most elements' outer s, or in no orbital, as between the atoms. Most metals' empty p shells aren't projected on, so their neighbours' counts and shares take in part of that weight.", "The empty d shell of Ba is projected on for the shares, and not for the counts.", "The d shell of Ba is wide enough to take in part of the neighbours' states, so its weight at the Fermi level can be too high.", "These states are calculated without spin–orbit coupling, which would split Ba 5p and In 5p."], "caution": "The crystal's structure or ground state is in some doubt; see the notes after the results.", "values": {"filled_shells": {"Ba 5p": {"electrons_per_atom": 6.0, "centre_eV": -14.57, "lower_mark_eV": -14.9, "upper_mark_eV": -14.2}, "In 5s": {"electrons_per_atom": 1.7, "centre_eV": -4.86, "lower_mark_eV": -5.2, "upper_mark_eV": -4.1}, "In 5p": {"electrons_per_atom": 3.6, "centre_eV": -0.84, "lower_mark_eV": -2.5, "upper_mark_eV": -0.3}}, "states_at_the_fermi_level_per_eV_per_atom": 0.39, "mean_states_per_eV_per_atom_in_ranges_from_the_fermi_level": {"−1.5 to 0 eV": 0.95, "−0.3 to 0 eV": 0.57, "0 to 0.3 eV": 0.54, "0 to 1.5 eV": 1.28}, "shares_at_the_fermi_level_percent": {"Ba 5d": 65, "In 5p": 22, "In 5s": 1, "the rest": 11}, "states_at_the_fermi_level_per_eV_per_atom_of_its_element": {"Ba 5d": 0.36, "In 5s": 0.014, "In 5p": 0.32}}, "structure": {"cell": {"a": 10.76, "b": 10.76, "c": 10.846, "alpha": 70.13, "beta": 79.34, "gamma": 60.11}, "sites": [["Ba", "2i", 0.0207, 0.0978, 0.6474], ["Ba", "2i", 0.0495, 0.6212, 0.1121], ["Ba", "2i", 0.1252, 0.645, 0.6994], ["Ba", "2i", 0.2937, 0.0047, 0.1111], ["Ba", "2i", 0.3315, 0.2095, 0.7019], ["Ba", "2i", 0.3328, 0.2038, 0.3495], ["Ba", "2i", 0.3469, 0.7309, 0.8956], ["Ba", "2i", 0.403, 0.5634, 0.3336], ["In", "1a", 0, 0, 0], ["In", "1g", 0, 0.5, 0.5], ["In", "2i", 0.3403, 0.8338, 0.5027], ["In", "2i", 0.3387, 0.3386, 0.97]], "relaxed_in": "r²SCAN", "starting_structure": "a guess, made by putting other elements into another crystal's structure, and relaxing or resizing it with learned potentials"}, "ground_state": {"method": "r²SCAN", "program": "our DFT code", "energy_above_hull_meV_per_atom": 7, "magnetic_order": "ferromagnetic", "kind_of_order_is_decided_in_this_method": false}, "notes_on_the_results": {"notes": ["Within 1.5 eV of the Fermi level the density of states, per eV and atom and averaged over about 0.1 eV, is highest (1.64) at +1.15 eV. Within 1.5 eV of the Fermi level it is lowest (0.33) at −1.15 eV.", "The remaining notes are on the crystal's structure and ground state.", "The magnetic order is undecided, since the lowest states are too close to rank with confidence. DFT often gives a metal weak moments that the real one lacks, so this one's may not be real."]}, "run_times": {"this_property": ["Our DFT code, r²SCAN single point with density of states, 2 runs (22 atoms, 4×4×4 k-mesh, 392-point k-mesh for the density of states, spin-polarised): 15 min each on 16 vCPUs (AMD EPYC).", "Of these, the runs added for the analysis of the shells (methods run: r²SCAN) used 4.0 vCPU-hours.", "Of these, the runs added for the analysis of the Fermi level (methods run: r²SCAN) used 4.1 vCPU-hours.", "A calculation may also rest on runs that weren't added for it."]}}